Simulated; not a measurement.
{"material": "I4₁/a BaMoO₄(101) on Cmcm NaAlF₄(010)", "family": "junctions of semiconductors and insulators", "design": {"substrate": "NaAlF4", "film": "BaMoO4", "fit": 1}, "method": "One abrupt interface between two stoichiometric slabs in vacuum, at 0 K, with the film strained to the substrate. Indices are on the axes of each space group's standard setting. Each crystal was relaxed beforehand in r²SCAN+rVV10 in VASP. The learned potential PET-MAD ranked its faces and endings, and with D3 chose the arrangement, and but for magnetic metals and some other magnets set the film's thinning and inner displacements and each slab's far face, which DFT holds as they are. r²SCAN+rVV10 in our DFT code (PAW, 480 eV, dipole correction) relaxed up to 6 Å on each side of the interface, and the same atoms of each slab alone, for up to three pairs of endings. The values are those of the pair with the highest work of separation less the cost of its two cuts, which is the potential's less what the bare slabs gain in DFT. Band edges are those of the unstrained bulk crystals in HSE06, plus any spin–orbit shift from r²SCAN in VASP, lined up by the atoms' potentials in each slab's middle, and followed to the interface along any field there.", "check_against_measurements": {"summary": "The valence offsets were compared with published measurements on 103 pairs, whatever face was measured, and the conduction offsets on 40, many of them derived from measured gaps. They were 0.91 and 0.93 eV off (root mean square). Half of the valence offsets were within 0.38 eV, but 19 missed by over 1 eV, and the worst by 3.9 eV. Sorted afterwards, those with a face that is said to be made neutral by a partly filled plane, or with a warning of a field, did no better than predicting no change, and those with a gap of over 6 eV were about 1.2 eV off. The work and the dipole are unchecked. About a fifth of the library was added after this comparison: most of its magnets, ordered alloys and semimetals, every crystal of over 24 atoms, and those with Pr, Nd or a noble gas.", "properties": {"valence offset": {"bar": "missed, with a mean error in a change of 0.92 eV, against a bar of 0.35 and 1.76 for predicting no change", "least_change_taken_as_resolved": "0.95 eV"}, "conduction offset": {"bar": "missed, with a mean error in a change of 0.70 eV, against a bar of 0.35 and 1.42 for predicting no change", "least_change_taken_as_resolved": "0.95 eV"}}}, "known_limit": "Our DFT code often warns that a k-mesh, which is shifted off Γ, lacks the crystal's symmetry. For 107 bulk crystals with that warning, the HSE06 gaps were within 0.1 eV of VASP's. Its effect on the slabs is untested.", "warnings": ["Nothing tests how far the two crystals would react in time, or whether this interface could be grown. Other faces, endings or oxygen contents can give very different values."], "substrate": {"formula": "NaAlF4", "space_group": "Cmcm", "lattice_lengths_A": [3.606, 14.765, 5.215], "face": "(010)", "cells_in_the_ending": 1, "outer_planes_before_relaxing": "Na, F₂ at 0.4 Å, AlF at 1.6 Å, F₂ at 2.9 Å", "on_the_relaxed_bare_face": "each element's outermost atom lies at a depth of 0.0 Å for Na, 0.0 Å for F and 1.2 Å for Al", "hse06_gap_eV": 9.29, "r2scan_rvv10_gap_without_spin_orbit_coupling_eV": 7.71, "spin_orbit_coupling_included": false, "bare_ionisation_energy_eV": 9.6, "bare_electron_affinity_eV": 0.31}, "film": {"formula": "BaMoO4", "space_group": "I4_1/a", "lattice_lengths_A": [5.588, 5.588, 12.626], "face": "(101)", "cells_in_the_ending": 1, "outer_planes_before_relaxing": "BaO, O at 0.5 Å, O at 1.0 Å, MoO at 1.4 Å", "on_the_relaxed_bare_face": "each element's outermost atom lies at a depth of 0.0 Å for O, 0.2 Å for Ba and 1.2 Å for Mo", "note": "The lattice lengths are the unstrained crystal's, and the bare levels the strained film's.", "hse06_gap_eV": 5.52, "r2scan_rvv10_gap_without_spin_orbit_coupling_eV": 4.45, "spin_orbit_coupling_included": true, "bare_ionisation_energy_eV": 6.52, "bare_electron_affinity_eV": 1.0}, "fit": "2 cells of BaMoO₄(101) on 4 of NaAlF₄(010), with [11-1] along [100], in 75.2 Å² and 240 atoms; the film is strained by +1.7% and −4.1% in the plane and +1.5% along its normal", "values": {"valence_offset_eV": 2.22, "conduction_offset_eV": -1.55, "work_of_separation_J_per_m2": 0.6, "shortest_distance_across_A": 2.32, "interface_dipole_eV": -0.86, "alignment": "straddling (type I), with the lower conduction edge in BaMoO₄ and the higher valence edge in BaMoO₄"}, "standard_errors": {}, "definitions": {"valence_offset_eV": "The film's valence edge less the substrate's.", "conduction_offset_eV": "The film's conduction edge less the substrate's.", "work_of_separation_J_per_m2": "The energy to part the interface into two relaxed slabs, with the film still strained.", "shortest_distance_across_A": "The shortest distance between an atom of the substrate and one of the film.", "interface_dipole_eV": "How far joining raises the film's levels against the substrate's, from where a common vacuum level puts them."}, "search": ["the learned potential PET-MAD, with D3's dispersion, relaxed 32 placings, and has a work of separation of 0.63 J/m² for this one", "NaAlF₄ ends, before relaxing and in one cell of its face, in Na, F₂ at 0.4 Å, AlF at 1.6 Å, F₂ at 2.9 Å", "BaMoO₄ ends, before relaxing and in one cell of its face, in BaO, O at 0.5 Å, O at 1.0 Å, MoO at 1.4 Å"], "other_endings": [], "bonding": "shortest distance across 2.32 Å (O–Na, the film's atom first); contacts within 1.17 times their covalent radii and 0.7 Å of both atoms' shortest: O–Na 5.3 per nm² at 2.32–2.48 Å, Ba–F 8.0 per nm² at 2.71–3.04 Å", "structure": {"cell_A": [[-7.213, 0.0, 0.0], [-3.606, -10.43, 0.0], [0.0, 0.0, 56.0]], "symbols": "Na F F Al F F F F Al F F Na Na F F Al F F F F Al F F Na Na F F Al F F F F Al F F Na Na F F Al F F F F Al F F Na Na F F Al F F F F Al F F Na Na F F Al F F F F Al F F Na Na F F Al F F F F Al F F Na Na F F Al F F F F Al F F Na Na F F Al F F F F Al F F Na Na F F Al F F F F Al F F Na Na F F Al F F F F Al F F Na Na F F Al F F F F Al F F Na Ba O O O Mo O O Mo O O O Ba Ba O O O Mo O O Mo O O O Ba Ba O O O Mo O O Mo O O O Ba Ba O O O Mo O O Mo O O O Ba Ba O O O Mo O O Mo O O O Ba Ba O O O Mo O O Mo O O O Ba Ba O O O Mo O O Mo O O O Ba Ba O O O Mo O O Mo O O O Ba", "substrate_atoms": 144, "positions_from_the_learned_potential_A": [[-5.41, -1.3, 7.35], [-7.21, -5.18, 7.36], [-7.21, -2.63, 7.37], [-3.61, -3.91, 8.57], [-5.41, -3.91, 8.67], [-7.22, -2.61, 9.88], [-7.21, -5.22, 9.87], [-5.41, -1.3, 11.08], [-7.21, -1.3, 11.14], [-7.21, -0.06, 12.41], [-7.21, -2.55, 12.41], [-5.41, -3.91, 12.76], [-7.21, -1.3, 14.38], [-5.41, -5.16, 14.73], [-5.41, -2.67, 14.73], [-5.41, -3.91, 15.99], [-7.21, -3.91, 16.06], [-5.41, -2.61, 17.26], [-5.41, -5.21, 17.26], [-7.21, -1.3, 18.46], [-5.41, -1.3, 18.53], [-5.41, -0.06, 19.79], [-5.41, -2.55, 19.79], [-7.21, -3.91, 20.14], [-5.41, -1.3, 21.76], [-7.21, -5.16, 22.11], [-7.21, -2.67, 22.11], [-3.59, -3.91, 23.38], [-5.42, -3.93, 23.55], [-7.36, -2.64, 24.68], [-7.4, -5.27, 24.59], [-5.42, -1.66, 25.9], [-7.21, -1.31, 25.91], [-7.51, -10.38, 26.97], [-3.32, -2.49, 27.16], [-5.26, -3.46, 27.59], [-1.81, -1.3, 7.35], [-3.61, -5.18, 7.36], [-3.61, -2.63, 7.37], [-7.21, -3.91, 8.57], [-1.8, -3.91, 8.67], [-3.61, -2.61, 9.88], [-3.61, -5.22, 9.87], [-1.8, -1.3, 11.08], [-3.61, -1.3, 11.14], [-3.61, -0.06, 12.41], [-3.61, -2.55, 12.41], [-1.8, -3.91, 12.76], [-3.61, -1.3, 14.38], [-1.8, -5.16, 14.73], [-1.8, -2.67, 14.73], [-1.8, -3.91, 15.99], [-3.61, -3.91, 16.06], [-1.8, -2.61, 17.26], [-9.02, -5.21, 17.26], [-3.61, -1.3, 18.46], [-1.8, -1.3, 18.53], [-1.8, -0.06, 19.79], [-1.8, -2.55, 19.79], [-3.61, -3.91, 20.14], [-1.8, -1.3, 21.76], [-3.61, -5.16, 22.11], [-3.61, -2.67, 22.11], [-7.23, -3.92, 23.37], [-1.81, -3.89, 23.32], [-3.48, -2.63, 24.65], [-3.44, -5.24, 24.63], [-1.79, -0.98, 25.83], [-3.61, -1.3, 25.91], [-7.04, -0.02, 27.13], [-7.41, -2.49, 27.24], [-1.78, -4.2, 27.41], [-5.41, -6.51, 7.35], [-7.21, -10.39, 7.36], [-7.21, -7.85, 7.37], [-3.61, -9.13, 8.57], [-5.41, -9.13, 8.67], [-7.22, -7.83, 9.88], [-3.61, -0.0, 9.87], [-5.41, -6.52, 11.08], [-7.21, -6.52, 11.14], [-7.21, -5.27, 12.41], [-7.21, -7.76, 12.41], [-5.41, -9.13, 12.76], [-7.21, -6.52, 14.38], [-5.41, -10.37, 14.73], [-5.41, -7.88, 14.73], [-5.41, -9.13, 15.99], [-7.21, -9.13, 16.06], [-5.41, -7.82, 17.26], [-1.8, 0.0, 17.26], [-7.21, -6.52, 18.46], [-5.41, -6.52, 18.53], [-5.41, -5.27, 19.79], [-5.41, -7.76, 19.79], [-7.21, -9.13, 20.14], [-5.41, -6.52, 21.76], [-7.21, -10.37, 22.11], [-7.21, -7.88, 22.11], [-3.58, -9.13, 23.38], [-5.4, -9.11, 23.57], [-7.39, -7.89, 24.72], [-3.74, -0.09, 24.54], [-5.41, -6.59, 25.45], [-7.16, -6.5, 25.89], [-3.9, -5.24, 27.11], [-3.89, -7.74, 27.17], [-5.51, -9.4, 27.16], [-9.02, -6.51, 7.35], [-3.61, -10.39, 7.36], [-3.61, -7.85, 7.37], [-7.21, -9.13, 8.57], [-9.02, -9.13, 8.67], [-3.61, -7.83, 9.88], [-7.21, -0.0, 9.87], [-9.02, -6.52, 11.08], [-3.61, -6.52, 11.14], [-3.61, -5.27, 12.41], [-3.61, -7.76, 12.41], [-9.02, -9.13, 12.76], [-3.61, -6.52, 14.38], [-9.02, -10.37, 14.73], [-9.02, -7.88, 14.73], [-9.02, -9.13, 15.99], [-3.61, -9.13, 16.06], [-9.02, -7.82, 17.26], [-5.41, 0.0, 17.26], [-3.61, -6.52, 18.46], [-9.02, -6.52, 18.53], [-9.02, -5.27, 19.79], [-9.02, -7.76, 19.79], [-3.61, -9.13, 20.14], [-9.02, -6.52, 21.76], [-3.61, -10.37, 22.11], [-3.61, -7.88, 22.11], [-7.23, -9.14, 23.37], [-9.01, -9.13, 23.31], [-3.41, -7.85, 24.68], [-7.05, -0.05, 24.62], [-9.01, -6.47, 26.2], [-3.65, -6.52, 25.91], [-6.84, -5.16, 27.02], [-6.98, -7.66, 27.22], [-9.05, -8.81, 27.65], [-8.07, -4.54, 48.51], [-0.21, -0.15, 48.65], [-2.91, -6.07, 48.22], [-8.22, -8.18, 47.75], [-4.51, -6.1, 47.5], [-6.87, -2.57, 47.25], [-7.58, -5.82, 46.3], [-8.24, -7.47, 46.15], [-6.31, -0.0, 45.95], [-2.62, -7.36, 45.39], [-1.84, -3.28, 45.09], [-6.47, -3.79, 44.83], [-2.96, -5.3, 43.54], [-7.61, -5.81, 43.29], [-5.04, -6.96, 43.02], [-3.2, -9.1, 42.57], [-6.61, -6.81, 42.22], [-1.86, -3.22, 42.03], [-2.46, -6.7, 41.17], [-3.12, -8.32, 40.97], [-6.53, -6.04, 40.63], [-4.69, -8.18, 40.18], [-9.33, -9.33, 39.91], [-8.58, -4.63, 39.65], [-5.02, -6.15, 38.36], [-2.47, -6.66, 38.1], [-7.11, -7.82, 37.83], [-7.07, -4.74, 37.38], [-8.68, -7.67, 37.04], [-9.34, -9.29, 36.84], [-4.53, -7.55, 35.99], [-6.99, -3.96, 35.79], [-8.6, -6.89, 35.44], [-1.35, -3.82, 34.99], [-4.18, -10.18, 34.72], [-3.43, -5.48, 34.47], [-7.09, -6.97, 33.21], [-4.51, -7.44, 32.96], [-9.16, -8.68, 32.65], [-9.1, -5.6, 32.2], [-3.55, -8.49, 31.91], [-6.08, -4.97, 31.64], [-1.44, -3.04, 30.78], [-1.99, -4.73, 30.65], [-3.53, -7.81, 30.29], [-3.63, -4.78, 30.01], [-8.19, -5.45, 29.41], [-7.28, -1.06, 29.63], [-6.27, -9.76, 48.51], [-5.62, -5.37, 48.65], [-4.71, -0.86, 48.22], [-2.82, -2.97, 47.75], [-6.32, -0.88, 47.5], [-5.06, -7.79, 47.25], [-2.17, -0.6, 46.3], [-2.83, -2.25, 46.15], [-4.5, -5.22, 45.95], [-4.42, -2.14, 45.39], [-7.25, -8.49, 45.09], [-4.67, -9.01, 44.83], [-4.76, -0.08, 43.54], [-2.2, -0.59, 43.29], [-6.84, -1.75, 43.02], [-5.0, -3.89, 42.57], [-1.2, -1.6, 42.22], [-7.27, -8.44, 42.03], [-4.27, -1.48, 41.17], [-4.92, -3.11, 40.97], [-1.12, -0.82, 40.63], [-6.49, -2.96, 40.18], [-3.92, -4.11, 39.91], [-6.77, -9.84, 39.65], [-6.83, -0.93, 38.36], [-4.27, -1.45, 38.1], [-1.7, -2.6, 37.83], [-5.27, -9.96, 37.38], [-3.27, -2.45, 37.04], [-3.93, -4.08, 36.84], [-6.33, -2.34, 35.99], [-5.18, -9.18, 35.79], [-3.19, -1.68, 35.44], [-6.76, -9.03, 34.99], [-5.99, -4.97, 34.72], [-5.23, -0.27, 34.47], [-1.7, -1.79, 33.18], [-6.31, -2.23, 32.55], [-3.77, -3.45, 32.53], [-3.62, -0.39, 31.96], [-5.32, -3.38, 31.64], [-4.29, -10.1, 31.79], [-6.78, -8.13, 30.83], [-7.2, -9.82, 30.49], [-5.36, -2.79, 29.96], [-8.77, -9.88, 29.69], [-5.99, -10.33, 29.31], [-5.58, -6.36, 29.29]], "relaxed_positions_A": [[-5.41, -1.3, 7.35], [-7.21, -5.18, 7.36], [-7.21, -2.63, 7.37], [-3.61, -3.91, 8.57], [-5.41, -3.91, 8.67], [-7.22, -2.61, 9.88], [-7.21, -5.22, 9.87], [-5.41, -1.3, 11.08], [-7.21, -1.3, 11.14], [-7.21, -0.06, 12.41], [-7.21, -2.55, 12.41], [-5.41, -3.91, 12.76], [-7.21, -1.3, 14.38], [-5.41, -5.16, 14.73], [-5.41, -2.67, 14.73], [-5.41, -3.91, 15.99], [-7.21, -3.91, 16.06], [-5.41, -2.61, 17.26], [-5.41, -5.21, 17.26], [-7.21, -1.3, 18.46], [-5.41, -1.3, 18.53], [-5.41, -0.06, 19.79], [-5.41, -2.55, 19.79], [-7.21, -3.91, 20.14], [-5.41, -1.3, 21.76], [-7.21, -5.16, 22.11], [-7.21, -2.67, 22.11], [-3.59, -3.91, 23.38], [-5.42, -3.93, 23.54], [-7.36, -2.64, 24.68], [-7.4, -5.27, 24.59], [-5.43, -1.65, 25.9], [-7.21, -1.31, 25.91], [-7.51, -10.37, 26.97], [-3.33, -2.49, 27.16], [-5.25, -3.45, 27.6], [-1.81, -1.3, 7.35], [-3.61, -5.18, 7.36], [-3.61, -2.63, 7.37], [-7.21, -3.91, 8.57], [-1.8, -3.91, 8.67], [-3.61, -2.61, 9.88], [-3.61, -5.22, 9.87], [-1.8, -1.3, 11.08], [-3.61, -1.3, 11.14], [-3.61, -0.06, 12.41], [-3.61, -2.55, 12.41], [-1.8, -3.91, 12.76], [-3.61, -1.3, 14.38], [-1.8, -5.16, 14.73], [-1.8, -2.67, 14.73], [-1.8, -3.91, 15.99], [-3.61, -3.91, 16.06], [-1.8, -2.61, 17.26], [-9.02, -5.21, 17.26], [-3.61, -1.3, 18.46], [-1.8, -1.3, 18.53], [-1.8, -0.06, 19.79], [-1.8, -2.55, 19.79], [-3.61, -3.91, 20.14], [-1.8, -1.3, 21.76], [-3.61, -5.16, 22.11], [-3.61, -2.67, 22.11], [-7.23, -3.92, 23.37], [-1.81, -3.89, 23.32], [-3.49, -2.63, 24.65], [-3.44, -5.24, 24.63], [-1.79, -0.98, 25.84], [-3.62, -1.3, 25.91], [-7.05, -0.02, 27.13], [-7.41, -2.49, 27.24], [-1.79, -4.2, 27.42], [-5.41, -6.51, 7.35], [-7.21, -10.39, 7.36], [-7.21, -7.85, 7.37], [-3.61, -9.13, 8.57], [-5.41, -9.13, 8.67], [-7.22, -7.83, 9.88], [-3.61, -0.0, 9.87], [-5.41, -6.52, 11.08], [-7.21, -6.52, 11.14], [-7.21, -5.27, 12.41], [-7.21, -7.76, 12.41], [-5.41, -9.13, 12.76], [-7.21, -6.52, 14.38], [-5.41, -10.37, 14.73], [-5.41, -7.88, 14.73], [-5.41, -9.13, 15.99], [-7.21, -9.13, 16.06], [-5.41, -7.82, 17.26], [-1.8, 0.0, 17.26], [-7.21, -6.52, 18.46], [-5.41, -6.52, 18.53], [-5.41, -5.27, 19.79], [-5.41, -7.76, 19.79], [-7.21, -9.13, 20.14], [-5.41, -6.52, 21.76], [-7.21, -10.37, 22.11], [-7.21, -7.88, 22.11], [-3.58, -9.13, 23.38], [-5.4, -9.11, 23.56], [-7.38, -7.88, 24.71], [-3.73, -0.09, 24.54], [-5.41, -6.58, 25.46], [-7.16, -6.5, 25.89], [-3.89, -5.24, 27.11], [-3.89, -7.74, 27.17], [-5.51, -9.39, 27.17], [-9.02, -6.51, 7.35], [-3.61, -10.39, 7.36], [-3.61, -7.85, 7.37], [-7.21, -9.13, 8.57], [-9.02, -9.13, 8.67], [-3.61, -7.83, 9.88], [-7.21, -0.0, 9.87], [-9.02, -6.52, 11.08], [-3.61, -6.52, 11.14], [-3.61, -5.27, 12.41], [-3.61, -7.76, 12.41], [-9.02, -9.13, 12.76], [-3.61, -6.52, 14.38], [-9.02, -10.37, 14.73], [-9.02, -7.88, 14.73], [-9.02, -9.13, 15.99], [-3.61, -9.13, 16.06], [-9.02, -7.82, 17.26], [-5.41, 0.0, 17.26], [-3.61, -6.52, 18.46], [-9.02, -6.52, 18.53], [-9.02, -5.27, 19.79], [-9.02, -7.76, 19.79], [-3.61, -9.13, 20.14], [-9.02, -6.52, 21.76], [-3.61, -10.37, 22.11], [-3.61, -7.88, 22.11], [-7.23, -9.14, 23.38], [-9.01, -9.13, 23.31], [-3.41, -7.85, 24.68], [-7.05, -0.04, 24.62], [-9.01, -6.47, 26.2], [-3.66, -6.52, 25.91], [-6.84, -5.17, 27.02], [-6.98, -7.67, 27.23], [-9.05, -8.81, 27.65], [-8.08, -4.55, 48.48], [-0.21, -0.16, 48.63], [-2.91, -6.08, 48.19], [-8.23, -8.19, 47.72], [-4.51, -6.11, 47.47], [-6.87, -2.58, 47.23], [-7.58, -5.83, 46.27], [-8.24, -7.47, 46.12], [-6.31, -0.01, 45.93], [-2.62, -7.36, 45.36], [-1.84, -3.28, 45.07], [-6.47, -3.8, 44.8], [-2.96, -5.3, 43.52], [-7.61, -5.81, 43.26], [-5.04, -6.97, 42.99], [-3.2, -9.11, 42.54], [-6.61, -6.82, 42.2], [-1.86, -3.23, 42.0], [-2.46, -6.7, 41.15], [-3.12, -8.33, 40.95], [-6.53, -6.04, 40.6], [-4.69, -8.18, 40.15], [-9.33, -9.33, 39.88], [-8.58, -4.63, 39.63], [-5.02, -6.16, 38.33], [-2.47, -6.67, 38.08], [-7.11, -7.82, 37.81], [-7.07, -4.75, 37.36], [-8.68, -7.67, 37.01], [-9.34, -9.3, 36.81], [-4.53, -7.56, 35.96], [-6.99, -3.97, 35.76], [-8.6, -6.9, 35.42], [-1.35, -3.82, 34.97], [-4.18, -10.19, 34.69], [-3.43, -5.49, 34.44], [-7.1, -6.97, 33.19], [-4.51, -7.44, 32.94], [-9.16, -8.68, 32.62], [-9.1, -5.6, 32.19], [-3.55, -8.49, 31.89], [-6.08, -4.97, 31.62], [-1.44, -3.04, 30.77], [-2.0, -4.73, 30.65], [-3.53, -7.81, 30.27], [-3.64, -4.77, 30.02], [-8.21, -5.47, 29.41], [-7.27, -1.06, 29.62], [-6.27, -9.76, 48.48], [-5.62, -5.37, 48.63], [-4.72, -0.86, 48.19], [-2.82, -2.97, 47.72], [-6.32, -0.89, 47.47], [-5.07, -7.79, 47.23], [-2.17, -0.61, 46.27], [-2.83, -2.26, 46.12], [-4.5, -5.22, 45.93], [-4.42, -2.15, 45.36], [-7.25, -8.5, 45.07], [-4.67, -9.01, 44.8], [-4.76, -0.09, 43.52], [-2.2, -0.6, 43.26], [-6.84, -1.75, 42.99], [-5.0, -3.89, 42.54], [-1.2, -1.6, 42.2], [-7.27, -8.44, 42.0], [-4.27, -1.49, 41.15], [-4.92, -3.12, 40.95], [-1.12, -0.83, 40.6], [-6.5, -2.97, 40.15], [-3.92, -4.12, 39.88], [-6.77, -9.85, 39.63], [-6.83, -0.94, 38.33], [-4.27, -1.45, 38.08], [-1.7, -2.61, 37.81], [-5.27, -9.96, 37.36], [-3.27, -2.46, 37.01], [-3.93, -4.08, 36.81], [-6.34, -2.34, 35.96], [-5.18, -9.18, 35.76], [-3.19, -1.68, 35.42], [-6.76, -9.04, 34.97], [-5.99, -4.97, 34.69], [-5.24, -0.27, 34.44], [-1.7, -1.8, 33.16], [-6.31, -2.24, 32.54], [-3.77, -3.44, 32.52], [-3.62, -0.39, 31.96], [-5.31, -3.38, 31.62], [-4.29, -10.1, 31.78], [-6.77, -8.13, 30.83], [-7.2, -9.83, 30.49], [-5.36, -2.77, 29.95], [-8.77, -9.88, 29.7], [-5.99, -10.34, 29.31], [-5.58, -6.36, 29.28]], "largest_force_eV_per_A": 0.012}, "run_times": ["structure search with the learned potential PET-MAD and D3 (240 atoms): 589 s on 16 vCPUs (Intel Xeon).", "r²SCAN+rVV10 potentials and edges of a bulk crystal in our DFT code, 2 runs (12 atoms): 6 to 8 s each on 16 vCPUs (AMD EPYC, Intel Xeon).", "HSE06 band edges of a bulk crystal in our DFT code, 2 runs (12 atoms): 6 to 9 s each on 16 vCPUs (AMD EPYC).", "r²SCAN+rVV10 relaxation of a slab in our DFT code, 3 runs (96 to 240 atoms): 57 to 1,925 s each on 16 vCPUs (AMD EPYC, Intel Xeon).", "r²SCAN+rVV10 single point of a slab in our DFT code, 3 runs (96 to 240 atoms): 50 to 276 s each on 16 vCPUs (AMD EPYC, Intel Xeon)."]}